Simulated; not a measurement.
{"series": "Adsorption of H2 on H-ended Si", "what_changes": "the face", "about": "These values are gathered from the members' own records, and the series may have further members that aren't given here. A pair of members is compared in the methods that have both. The methods disagree on it if two put it in opposite orders, each by more than any stated margin, and it's otherwise too close to tell if one is within that margin. Signs are counted likewise. A percentage is null where the mean size is within the margin. Agreement between methods doesn't show that they're right.", "quantities": [{"quantity": "adsorption energy, in eV", "methods_and_checks": ["Plane-wave PAW DFT, with one adsorbate in a periodic slab's cell. A learned potential proposed the poses, r²SCAN+rVV10 relaxed the best, and the other functionals took its lowest structure, which they relaxed again on metals and left as it was elsewhere, so another form may be lower in them. Each value is for the lowest structure found in which the adsorbate stays whole, counted from the clean slab and the free adsorbate, and is negative for binding. A member that reacted in every start, or in effect in its lowest structure, is missing. Reactions weren't searched for and no barrier was calculated, so a member with no remark on a lower product may be only metastable too. Members can also differ in their cell, as each one's coverage shows, and unlike surfaces in their slab's thickness and in how fully they're ended."], "members": [{"member": "Si(100)-(2×1), with one H on each dimer atom", "note": "0.8 per nm²; no bond to the surface; its class is unchecked against measurements", "r²SCAN+rVV10": -0.04, "rev-vdW-DF2": -0.05, "RPBE-D3": -0.06, "HSE06-D3": -0.08, "ωB97M-V": -0.08}, {"member": "Si(110), with one H on each top Si atom", "note": "0.8 per nm²; no bond to the surface; its class is unchecked against measurements", "r²SCAN+rVV10": -0.03, "rev-vdW-DF2": -0.04, "RPBE-D3": -0.05, "HSE06-D3": -0.05, "ωB97M-V": -0.05}, {"member": "Si(111), with one H on each top Si atom", "note": "0.9 per nm²; no bond to the surface; its class is unchecked against measurements", "r²SCAN+rVV10": -0.02, "rev-vdW-DF2": -0.04, "RPBE-D3": -0.05, "HSE06-D3": -0.04, "ωB97M-V": -0.03}], "agreement": {"margin": 0.05, "all methods": {"on_each_member's_sign": {"agree": 0, "disagree": 0, "too_close_to_tell": 3}, "on_each_pair's_order": {"agree": 0, "disagree": 0, "too_close_to_tell": 3}}, "rev-vdW-DF2 against r²SCAN+rVV10": {"on_each_member's_sign": {"agree": 0, "disagree": 0, "too_close_to_tell": 3}, "on_each_pair's_order": {"agree": 0, "disagree": 0, "too_close_to_tell": 3}, "mean_difference": -0.0133, "mean_absolute_difference_as_percent_of_the_mean_size": null, "mean_absolute_difference_in_changes_between_members_as_percent_of_their_mean_size": null}, "RPBE-D3 against r²SCAN+rVV10": {"on_each_member's_sign": {"agree": 0, "disagree": 0, "too_close_to_tell": 3}, "on_each_pair's_order": {"agree": 0, "disagree": 0, "too_close_to_tell": 3}, "mean_difference": -0.0233, "mean_absolute_difference_as_percent_of_the_mean_size": null, "mean_absolute_difference_in_changes_between_members_as_percent_of_their_mean_size": null}, "HSE06-D3 against r²SCAN+rVV10": {"on_each_member's_sign": {"agree": 0, "disagree": 0, "too_close_to_tell": 3}, "on_each_pair's_order": {"agree": 0, "disagree": 0, "too_close_to_tell": 3}, "mean_difference": -0.0267, "mean_absolute_difference_as_percent_of_the_mean_size": null, "mean_absolute_difference_in_changes_between_members_as_percent_of_their_mean_size": null}, "ωB97M-V against r²SCAN+rVV10": {"on_each_member's_sign": {"agree": 0, "disagree": 0, "too_close_to_tell": 3}, "on_each_pair's_order": {"agree": 0, "disagree": 0, "too_close_to_tell": 3}, "mean_difference": -0.0233, "mean_absolute_difference_as_percent_of_the_mean_size": null, "mean_absolute_difference_in_changes_between_members_as_percent_of_their_mean_size": null}}}]}